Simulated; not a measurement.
{"formula": "La7AsN5", "space_group": "Cmcm", "property": "Bader charges", "method": {"name": "r²SCAN, with Bader's analysis of the density", "program": "our DFT code", "known_error": "In our tests on over 100 crystals, our DFT code's and VASP's mean charges of an element differed by 0.01 e in the median, and by about 0.3 e at most, in perchlorates, where our DFT code's match a calculation with all the electrons."}, "notes": ["Sites are numbered by element in the order of the structure's list, and are given only where an element's atoms differ by 0.05 e or more.", "A Bader charge is not an oxidation state: in a salt it's usually smaller, and in an alloy it also counts how the atoms share the space.", "Our own script averages the atoms' charges, and gives any maximum of the density on a bond between two like atoms of a non-metal or metalloid to those atoms.", "Electrons between the atoms, as in an electride, count as an atom's unless the density has a maximum there."], "structure": {"cell": {"a": 3.86, "b": 12.508, "c": 22.567}, "sites": [["La", "4c", 0, 0.4889, 0.25], ["La", "8f", 0, 0.0835, 0.6023], ["La", "8f", 0, 0.1813, 0.1636], ["La", "8f", 0, 0.3629, 0.5316], ["As", "4c", 0, 0.8036, 0.25], ["N", "4a", 0, 0, 0], ["N", "8f", 0, 0.2772, 0.0725], ["N", "8f", 0, 0.4466, 0.6419]], "relaxed_in": "r²SCAN", "starting_structure": "a guess, made by putting other elements into another crystal's structure, and relaxing or resizing it with learned potentials"}, "values": {"mean_charges_e": {"La": 1.56, "As": -1.75, "N": -1.83}, "charges_of_unlike_sites_e": {"La1": 1.23, "La2": 1.65, "La3": 1.53, "La4": 1.65}, "mean_basin_volumes_Å3": {"La": 22.2, "As": 32.9, "N": 16.9}}, "ground_state": {"method": "r²SCAN", "program": "our DFT code", "energy_above_hull_meV_per_atom": 9, "magnetic_order": "none"}, "run_times": {"this_property": ["Our DFT code, r²SCAN single point with Bader charges (26 atoms, 216 k-points): 32 s on 16 vCPUs (AMD EPYC)."]}}